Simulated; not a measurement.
{"material": "Pnnm CuSe₂(010) on I-42m Cu₂HgGeS₄(110)", "family": "metals on semiconductors and insulators", "design": {"substrate": "Cu2HgGeS4", "film": "CuSe2", "fit": 1}, "method": "One abrupt interface between two stoichiometric slabs in vacuum, at 0 K, with the film strained to the substrate. Indices are on the axes of each space group's standard setting. Each crystal was relaxed beforehand in r²SCAN+rVV10 in VASP. The learned potential PET-MAD ranked its faces and endings, and with D3 chose the arrangement, and but for magnetic metals and some other magnets set the film's thinning and inner displacements and each slab's far face, which DFT holds as they are. r²SCAN+rVV10 in our DFT code (PAW, 480 eV, dipole correction) relaxed up to 6 Å on each side of the interface, and the same atoms of each slab alone, for up to three pairs of endings. The values are those of the pair with the highest work of separation less the cost of its two cuts, which is the potential's less what the bare slabs gain in DFT. Band edges are those of the unstrained bulk crystals in HSE06, plus any spin–orbit shift from r²SCAN in VASP, lined up by the atoms' potentials in each slab's middle, and followed to the interface along any field there.", "check_against_measurements": {"summary": "The barriers were compared with published measurements on 249 pairs, whatever face was measured and with a pair's two barriers related by its measured gap, and were 0.45 eV off for electrons and 0.53 for holes (root mean square), with the largest misses on wide gaps. Their differences between two substrates under one metal beat predicting none, though for electrons only narrowly without the gaps of over 5 eV, but those between two metals on one substrate didn't: they were 0.44 eV off against 0.38, though 70% of those measured at 0.2 eV or more had the right sign. The works were compared with those of 62 pairs, mostly from liquid drops on ceramics or glass and then raised by 28% (the median by which the solid metals' calculated surface energies exceed their liquids' measured surface tensions), and were 0.76 J/m² too high on average, most of all on nitrides, SiC and diamond, and their differences were worse than predicting none (1.04 against 0.54 J/m²). The dipole is unchecked. Where two metals' barriers were calculated to differ by 0.65 eV or more, the measured difference was typically a third of that, so a ranking of metals is the calculation's, and may not hold in real contacts. The 25 electron barriers that were calculated at 0.6 eV or less, with 1.5 eV or more for holes, were 0.5 eV too low on average. About a fifth of the library was added after this comparison: most of its magnets, ordered alloys and semimetals, every crystal of over 24 atoms, and those with Pr, Nd or a noble gas. Eleven electron barriers with those metals, seven of them Cr's, were then 0.77 eV off, or 0.43 without Cr on BN, which was 2.2 eV too low. Three more were stopped unfinished.", "properties": {"electron barrier": {"bar": "missed, with an error in a change of substrate of 0.63 eV, against a bar of 0.40 and 1.31 for predicting no change", "least_change_taken_as_resolved": "0.65 eV"}, "hole barrier": {"bar": "missed, with an error in a change of substrate of 0.80 eV, against a bar of 0.40 and 1.71 for predicting no change", "least_change_taken_as_resolved": "0.8 eV"}}, "failed": {"a barrier's change between two metals on one substrate": "an error of 0.44 eV, against a bar of 0.40 and 0.38 for predicting no change", "work of separation": "an error in a change of 1.04 J/m², against a bar of 0.45 and 0.54 for predicting no change"}}, "known_limit": "Against measurements of liquid metals on crystals with a gap, this method's works of separation did worse than predicting no change. They are those of ideal, clean faces, and can be many times the measured ones, above all on diamond, SiC and nitrides. Our DFT code often warns that a k-mesh, which is shifted off Γ, lacks the crystal's symmetry. For 107 bulk crystals with that warning, the HSE06 gaps were within 0.1 eV of VASP's. Its effect on the slabs is untested.", "warnings": ["Spin–orbit coupling may close or invert Cu₂HgGeS₄'s gap, which these edges don't allow for, so they may be out by a few tenths of an eV.", "Nothing tests how far the two crystals would react in time, or whether this interface could be grown. Other faces, endings or oxygen contents can give very different values."], "caution": "Some of these results are doubtful; see the notes after them.", "substrate": {"formula": "Cu2HgGeS4", "space_group": "I-42m", "lattice_lengths_A": [5.491, 5.491, 10.44], "face": "(110)", "cells_in_the_ending": 1, "outer_planes_before_relaxing": "CuS, HgGeS₂ at 1.9 Å (the cut goes through a plane of Cu₂S₂, and leaves it partly filled, with CuS)", "on_the_relaxed_bare_face": "each element's outermost atom lies at a depth of 0.0 Å for S, 0.8 Å for Cu, 1.9 Å for Ge and 2.4 Å for Hg", "hse06_gap_eV": 1.08, "r2scan_rvv10_gap_without_spin_orbit_coupling_eV": 0.31, "spin_orbit_coupling_included": true, "bare_ionisation_energy_eV": 6.09, "bare_electron_affinity_eV": 5.01}, "film": {"formula": "CuSe2", "space_group": "Pnnm", "lattice_lengths_A": [5.006, 6.195, 3.737], "face": "(010)", "cells_in_the_ending": 1, "outer_planes_before_relaxing": "Se, Cu at 0.7 Å, Se at 1.4 Å", "on_the_relaxed_bare_face": "each element's outermost atom lies at a depth of 0.0 Å for Se and 0.8 Å for Cu", "note": "The lattice lengths are the unstrained crystal's, and the bare levels the strained film's.", "bare_work_function_eV": 5.31}, "fit": "2 cells of CuSe₂(010) on 1 of Cu₂HgGeS₄(110), with [10-1] along [1-11], in 40.5 Å² and 72 atoms; the film is strained by +4.3% and +3.9% in the plane and −4.4% along its normal", "values": {"electron_barrier_eV": 0.23, "hole_barrier_eV": 0.85, "work_of_separation_J_per_m2": 0.62, "shortest_distance_across_A": 2.33, "interface_dipole_eV": 0.07}, "standard_errors": {"electron_barrier_eV": 0.2, "hole_barrier_eV": 0.2, "interface_dipole_eV": 0.2}, "definitions": {"electron_barrier_eV": "The substrate's conduction edge less the Fermi level.", "hole_barrier_eV": "The Fermi level less the substrate's valence edge.", "work_of_separation_J_per_m2": "The energy to part the interface into two relaxed slabs, with the film still strained.", "shortest_distance_across_A": "The shortest distance between an atom of the substrate and one of the film.", "interface_dipole_eV": "How far joining raises the film's levels against the substrate's, from where a common vacuum level puts them.", "standard_errors": "Rough allowances for tied endings, a field in a slab, charge in r²SCAN's bands or a semimetal's gap on the k-mesh. They aren't statistical, and leave out the method's own error."}, "search": ["the learned potential PET-MAD, with D3's dispersion, relaxed 32 placings, and has a work of separation of 0.64 J/m² for this one", "Cu₂HgGeS₄ ends, before relaxing and in one cell of its face, in CuS, HgGeS₂ at 1.9 Å (the cut goes through a plane of Cu₂S₂, and leaves it partly filled, with CuS)", "CuSe₂ ends, before relaxing and in one cell of its face, in Se, Cu at 0.7 Å, Se at 1.4 Å"], "other_endings": [], "bonding": "shortest distance across 2.33 Å (Se–Cu, the film's atom first); contacts within 1.17 times their covalent radii and 0.7 Å of both atoms' shortest: Se–Cu 2.5 per nm² at 2.33 Å, Cu–S 2.5 per nm² at 2.47 Å", "structure": {"cell_A": [[6.506, 0.0, 0.0], [-1.871, 6.231, 0.0], [0.0, 0.0, 50.4]], "symbols": "Cu S Hg Ge S S S Cu Cu S Hg Ge S S S Cu Cu S Hg Ge S S S Cu Cu S Hg Ge S S S Cu Cu S Hg Ge S S S Cu Cu S Hg Ge S S S Cu Se Cu Se Se Cu Se Se Cu Se Se Cu Se Se Cu Se Se Cu Se Se Cu Se Se Cu Se", "substrate_atoms": 48, "positions_from_the_learned_potential_A": [[3.71, 0.48, 8.29], [5.65, 0.71, 7.5], [2.74, 3.1, 9.9], [6.45, 0.01, 9.38], [2.13, 0.64, 9.68], [4.92, 4.01, 9.38], [5.41, 0.83, 11.25], [5.5, 3.14, 11.41], [1.45, 6.19, 11.53], [1.16, 3.95, 11.68], [0.0, 0.0, 13.42], [2.32, 3.12, 13.42], [4.5, 3.67, 13.42], [2.41, 0.87, 13.42], [1.18, 3.96, 15.16], [3.25, 0.0, 15.36], [-0.94, 3.12, 15.36], [5.37, 0.84, 15.55], [2.32, 3.12, 17.3], [0.0, 0.0, 17.3], [2.18, 0.56, 17.3], [4.73, 3.98, 17.3], [5.37, 0.84, 19.05], [-0.94, 3.12, 19.24], [3.25, 0.0, 19.24], [1.18, 3.96, 19.44], [0.0, 0.0, 21.18], [2.32, 3.12, 21.18], [4.5, 3.67, 21.18], [2.41, 0.87, 21.18], [1.18, 3.96, 22.93], [3.25, 0.0, 23.12], [5.57, 3.12, 23.12], [5.37, 0.84, 23.32], [2.32, 3.12, 25.07], [0.0, 0.0, 25.07], [2.18, 0.56, 25.07], [4.73, 3.98, 25.07], [5.37, 0.82, 26.82], [-0.86, 3.07, 26.94], [3.2, 0.04, 27.06], [1.21, 3.97, 27.23], [-1.44, 6.13, 28.6], [2.29, 3.16, 29.06], [4.51, 3.68, 28.83], [2.58, 0.93, 29.07], [1.38, 4.01, 30.88], [-0.8, 3.83, 30.65], [5.3, 0.95, 42.9], [3.03, 0.21, 42.02], [2.76, 2.83, 41.7], [1.96, 5.85, 39.83], [2.12, 3.32, 39.24], [2.28, 0.77, 38.51], [5.52, 0.77, 36.95], [3.05, 0.23, 36.2], [2.85, 2.77, 35.49], [1.86, 5.95, 33.84], [2.06, 3.31, 33.12], [2.12, 0.85, 32.54], [1.11, 4.07, 42.9], [5.35, 3.33, 42.02], [-1.43, 5.95, 41.7], [-0.35, 2.73, 39.83], [6.31, 0.2, 39.24], [4.6, 3.89, 38.51], [1.37, 3.89, 36.91], [5.34, 3.31, 36.22], [-1.3, 5.85, 35.65], [-0.43, 2.78, 33.9], [6.37, 0.26, 33.47], [4.5, 4.05, 32.63]], "relaxed_positions_A": [[3.71, 0.48, 8.29], [5.65, 0.71, 7.5], [2.74, 3.1, 9.9], [6.45, 0.01, 9.38], [2.13, 0.64, 9.68], [4.92, 4.01, 9.38], [5.41, 0.83, 11.25], [5.5, 3.14, 11.41], [1.45, 6.19, 11.53], [1.16, 3.95, 11.68], [0.0, 0.0, 13.42], [2.32, 3.12, 13.42], [4.5, 3.67, 13.42], [2.41, 0.87, 13.42], [1.18, 3.96, 15.16], [3.25, 0.0, 15.36], [-0.94, 3.12, 15.36], [5.37, 0.84, 15.55], [2.32, 3.12, 17.3], [0.0, 0.0, 17.3], [2.18, 0.56, 17.3], [4.73, 3.98, 17.3], [5.37, 0.84, 19.05], [-0.94, 3.12, 19.24], [3.25, 0.0, 19.24], [1.18, 3.96, 19.44], [0.0, 0.0, 21.18], [2.32, 3.12, 21.18], [4.5, 3.67, 21.18], [2.41, 0.87, 21.18], [1.18, 3.96, 22.93], [3.25, 0.0, 23.12], [5.57, 3.12, 23.12], [5.37, 0.84, 23.32], [2.32, 3.12, 25.07], [0.0, 0.0, 25.07], [2.18, 0.56, 25.07], [4.73, 3.98, 25.07], [5.39, 0.82, 26.83], [-0.87, 3.07, 26.94], [3.22, 0.05, 27.06], [1.21, 3.98, 27.22], [-1.44, 6.11, 28.65], [2.28, 3.16, 29.05], [4.5, 3.67, 28.83], [2.57, 0.94, 29.05], [1.37, 4.0, 30.87], [-0.81, 3.86, 30.65], [5.31, 0.95, 42.91], [3.05, 0.21, 42.03], [2.78, 2.83, 41.71], [1.98, 5.84, 39.83], [2.13, 3.32, 39.25], [2.29, 0.77, 38.52], [5.52, 0.78, 36.95], [3.05, 0.23, 36.2], [2.85, 2.77, 35.51], [1.85, 5.94, 33.85], [2.05, 3.31, 33.14], [2.13, 0.87, 32.56], [1.12, 4.06, 42.91], [5.36, 3.32, 42.03], [-1.41, 5.95, 41.71], [-0.34, 2.73, 39.83], [6.32, 0.2, 39.25], [4.61, 3.88, 38.52], [1.37, 3.88, 36.91], [5.34, 3.3, 36.22], [-1.29, 5.86, 35.66], [-0.43, 2.8, 33.9], [6.36, 0.26, 33.46], [4.48, 4.06, 32.63]], "largest_force_eV_per_A": 0.034}, "notes_on_the_results": {"warnings": ["Cu₂HgGeS₄'s bare levels, and so the dipole, are those of its partly filled plane, and may be far from a real surface's. So may the line-up, where the crystals hardly bond.", "The Fermi level has reached r²SCAN's own conduction band, whose carriers hold it back, so the barriers are less sure. The edges are read just behind the relaxed atoms."]}, "run_times": ["structure search with the learned potential PET-MAD and D3 (72 atoms): 193 s on 16 vCPUs (AMD EPYC).", "r²SCAN+rVV10 potentials and edges of a bulk crystal in our DFT code (8 atoms): 6 s on 16 vCPUs (AMD EPYC).", "HSE06 band edges of a bulk crystal in our DFT code (8 atoms): 14 s on 16 vCPUs (AMD EPYC).", "r²SCAN+rVV10 relaxation of a slab in our DFT code, 3 runs (24 to 72 atoms): 95 to 273 s each on 16 vCPUs (AMD EPYC, Intel Xeon).", "r²SCAN+rVV10 single point of a slab in our DFT code, 3 runs (24 to 72 atoms): 40 to 186 s each on 16 vCPUs (AMD EPYC)."]}